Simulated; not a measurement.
{"series": "Grain boundaries in Ge (diamond): the misorientation of the (310) twin, on other planes through [001]", "what_changes": "the plane's inclination to (310)", "about": "These values are gathered from the members' own records, and the series may have further members that aren't given here. A pair of members is compared in the methods that have both. The methods disagree on it if two put it in opposite orders, each by more than any stated margin, and it's otherwise too close to tell if one is within that margin. Signs are counted likewise. A percentage is null where the mean size is within the margin. Agreement between methods doesn't show that they're right.", "quantities": [{"quantity": "the boundary's energy, in J/m²", "methods_and_checks": [{"for": ["0.0°, Σ5 (310)[001] symmetric tilt boundary", "18.4°, Σ5 (430)/(100)[001] asymmetric tilt boundary"], "about": "DFT at 0 K in the DFT code, on the lowest form that a search with potentials found, but for any that was set aside. r²SCAN relaxed it, and HSE06 and PBEsol are single points, scaled to their own bulk volumes. The parted faces keep the boundary's repeat, with no larger reconstruction, and may keep part of the boundary. A larger repeat or a further search may find a weaker cut. Our energies of semiconductors' boundaries have no lab check, as we found no usable measurement in Si or Ge."}, {"for": ["45°, Σ5 (210)[001] symmetric tilt boundary"], "about": "DFT at 0 K in the DFT code, on the lowest form that a search with potentials found, but for any that was set aside. r²SCAN relaxed it, and HSE06 and PBEsol are single points, scaled to their own bulk volumes. The parted faces keep the boundary's repeat, or a small multiple of it, with no larger reconstruction, and may keep part of the boundary. A larger repeat or a further search may find a weaker cut. Our energies of semiconductors' boundaries have no lab check, as we found no usable measurement in Si or Ge."}], "members": [{"member": "0.0°, Σ5 (310)[001] symmetric tilt boundary", "r²SCAN": 0.327, "HSE06": 0.332, "PBEsol": 0.26}, {"member": "18.4°, Σ5 (430)/(100)[001] asymmetric tilt boundary", "r²SCAN": 0.351, "HSE06": 0.354, "PBEsol": 0.278}, {"member": "45°, Σ5 (210)[001] symmetric tilt boundary", "r²SCAN": 0.364, "HSE06": 0.347, "PBEsol": 0.299}], "agreement": {"margin": 0.02, "all methods": {"on_each_member's_sign": {"agree": 3, "disagree": 0}, "on_each_pair's_order": {"agree": 0, "disagree": 0, "too_close_to_tell": 3}}, "HSE06 against r²SCAN": {"on_each_member's_sign": {"agree": 3, "disagree": 0}, "on_each_pair's_order": {"agree": 1, "disagree": 0, "too_close_to_tell": 2}, "mean_difference": -0.003, "mean_absolute_difference_as_percent_of_the_mean_size": 2.4, "mean_absolute_difference_in_changes_between_members_as_percent_of_their_mean_size": 59.5}, "PBEsol against r²SCAN": {"on_each_member's_sign": {"agree": 3, "disagree": 0}, "on_each_pair's_order": {"agree": 1, "disagree": 0, "too_close_to_tell": 2}, "mean_difference": -0.0683, "mean_absolute_difference_as_percent_of_the_mean_size": 19.7, "mean_absolute_difference_in_changes_between_members_as_percent_of_their_mean_size": 21.6}}}, {"quantity": "the work of separation, in J/m²", "methods_and_checks": [{"for": ["0.0°, Σ5 (310)[001] symmetric tilt boundary", "18.4°, Σ5 (430)/(100)[001] asymmetric tilt boundary"], "about": "DFT at 0 K in the DFT code, on the lowest form that a search with potentials found, but for any that was set aside. r²SCAN relaxed it, and HSE06 and PBEsol are single points, scaled to their own bulk volumes. The parted faces keep the boundary's repeat, with no larger reconstruction, and may keep part of the boundary. A larger repeat or a further search may find a weaker cut. Our energies of semiconductors' boundaries have no lab check, as we found no usable measurement in Si or Ge."}, {"for": ["45°, Σ5 (210)[001] symmetric tilt boundary"], "about": "DFT at 0 K in the DFT code, on the lowest form that a search with potentials found, but for any that was set aside. r²SCAN relaxed it, and HSE06 and PBEsol are single points, scaled to their own bulk volumes. The parted faces keep the boundary's repeat, or a small multiple of it, with no larger reconstruction, and may keep part of the boundary. A larger repeat or a further search may find a weaker cut. Our energies of semiconductors' boundaries have no lab check, as we found no usable measurement in Si or Ge."}], "members": [{"member": "0.0°, Σ5 (310)[001] symmetric tilt boundary", "r²SCAN": 2.01, "HSE06": 1.97, "PBEsol": 1.86}, {"member": "18.4°, Σ5 (430)/(100)[001] asymmetric tilt boundary", "r²SCAN": 2.02, "HSE06": 1.94, "PBEsol": 1.82}, {"member": "45°, Σ5 (210)[001] symmetric tilt boundary", "r²SCAN": 1.96, "HSE06": 1.94, "PBEsol": 1.79}], "agreement": {"margin": 0.04, "all methods": {"on_each_member's_sign": {"agree": 3, "disagree": 0}, "on_each_pair's_order": {"agree": 0, "disagree": 0, "too_close_to_tell": 3}}, "HSE06 against r²SCAN": {"on_each_member's_sign": {"agree": 3, "disagree": 0}, "on_each_pair's_order": {"agree": 0, "disagree": 0, "too_close_to_tell": 3}, "mean_difference": -0.0467, "mean_absolute_difference_as_percent_of_the_mean_size": 2.3, "mean_absolute_difference_in_changes_between_members_as_percent_of_their_mean_size": 100.0}, "PBEsol against r²SCAN": {"on_each_member's_sign": {"agree": 3, "disagree": 0}, "on_each_pair's_order": {"agree": 1, "disagree": 0, "too_close_to_tell": 2}, "mean_difference": -0.173, "mean_absolute_difference_as_percent_of_the_mean_size": 8.7, "mean_absolute_difference_in_changes_between_members_as_percent_of_their_mean_size": 83.3}}}, {"quantity": "the excess volume, in Å³/Å²", "methods_and_checks": [{"for": ["0.0°, Σ5 (310)[001] symmetric tilt boundary", "18.4°, Σ5 (430)/(100)[001] asymmetric tilt boundary"], "about": "DFT at 0 K in the DFT code, on the lowest form that a search with potentials found, but for any that was set aside. r²SCAN relaxed it, and HSE06 and PBEsol are single points, scaled to their own bulk volumes. The parted faces keep the boundary's repeat, with no larger reconstruction, and may keep part of the boundary. A larger repeat or a further search may find a weaker cut. Our energies of semiconductors' boundaries have no lab check, as we found no usable measurement in Si or Ge."}, {"for": ["45°, Σ5 (210)[001] symmetric tilt boundary"], "about": "DFT at 0 K in the DFT code, on the lowest form that a search with potentials found, but for any that was set aside. r²SCAN relaxed it, and HSE06 and PBEsol are single points, scaled to their own bulk volumes. The parted faces keep the boundary's repeat, or a small multiple of it, with no larger reconstruction, and may keep part of the boundary. A larger repeat or a further search may find a weaker cut. Our energies of semiconductors' boundaries have no lab check, as we found no usable measurement in Si or Ge."}], "members": [{"member": "0.0°, Σ5 (310)[001] symmetric tilt boundary", "r²SCAN": 0.15}, {"member": "18.4°, Σ5 (430)/(100)[001] asymmetric tilt boundary", "r²SCAN": 0.1}, {"member": "45°, Σ5 (210)[001] symmetric tilt boundary", "r²SCAN": 0.04}]}]}